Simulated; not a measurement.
{"formula": "BeAs2", "space_group": "C2/c", "property": "elastic stiffness", "method": {"name": "r²SCAN, from the stresses under strains of about 1% with the atoms relaxed, at 0 K", "program": "dft", "known_error": "In our tests of r²SCAN on semiconductors and insulators without moments, the bulk modulus was typically 6% from the measured one (167 crystals), and the shear modulus 4%, mostly too high (57)."}, "notes": ["The constants are the independent ones, in Voigt's notation, with x along a and y in the plane of a and b.", "The first three moduli are a polycrystal's, as Hill's means of Reuss's and Voigt's bounds, and they give the sound speeds and the Debye temperature. The hydrostatic bulk modulus is a single crystal's, in the limit of zero pressure. The minimum conductivity is Cahill's estimate of what vibrations alone would carry in the same solid fully disordered, at high temperature, and isn't the crystal's.", "An elastically stable crystal can still have unstable vibrations."], "values": {"bulk_modulus_GPa": 76.7, "shear_modulus_GPa": 58.6, "young_modulus_GPa": 140, "poisson_ratio": 0.2, "elastically_stable": true, "elastic_constants_GPa": {"C11": 138, "C12": 44.8, "C13": 48.2, "C22": 138, "C23": 48.3, "C33": 133, "C44": 70.2, "C55": 70.1, "C66": 71.1, "C15": 0.1, "C25": -0.1, "C35": -0.1, "C46": 0.0}, "density_g_per_cm3": 4.65, "hydrostatic_bulk_modulus_GPa": 76.7, "bulk_modulus_bounds_GPa": [76.7, 76.7], "shear_modulus_bounds_GPa": [57.1, 60.1], "universal_anisotropy_index": 0.26, "bulk_over_shear_modulus": 1.31, "young_moduli_along_x_y_z_GPa": [114, 114, 107], "linear_compressibilities_along_x_y_z_per_TPa": [4.32, 4.32, 4.38], "longitudinal_sound_speed_km_per_s": 5.77, "transverse_sound_speed_km_per_s": 3.55, "mean_sound_speed_km_per_s": 3.91, "debye_temperature_K": 438, "minimum_lattice_thermal_conductivity_W_per_m_K": 1.0}, "structure": {"cell": {"a": 10.694, "b": 10.692, "c": 8.369, "beta": 108.61}, "sites": [["Be", "8f", 0.0826, 0.1862, 0.0755], ["Be", "8f", 0.17, 0.4389, 0.4242], ["As", "4e", 0, 0.0746, 0.25], ["As", "4e", 0, 0.5503, 0.25], ["As", "8f", 0.0798, 0.3125, 0.5705], ["As", "8f", 0.1691, 0.0627, 0.9273], ["As", "8f", 0.2381, 0.3122, 0.2504]], "relaxed_in": "r²SCAN", "starting_structure": "a guess, made by putting other elements into another crystal's structure, and relaxing or resizing it with learned potentials"}, "ground_state": {"method": "r²SCAN", "program": "dft", "energy_above_hull_meV_per_atom": 0, "magnetic_order": "none"}, "notes_on_the_results": {"notes": ["The remaining notes are on the crystal's structure and ground state.", "At its size, the gap in r²SCAN is typically 20 to 40% too narrow, by our tests, and can be under half the real one."]}, "run_times": {"this_property": ["r²SCAN relaxation in a fixed cell for the elastic constants, 8 runs (24 atoms, 147 k-points): from 33 s (3 steps) to 85 s (4 steps) on 16 vCPUs (AMD EPYC), summing to 7.8 min."]}}